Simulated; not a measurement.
{"reaction": "Rh(Me-amd)(CO) + HCl → RhH(Me-amd)Cl(CO)", "what": "Oxidative addition in the gas: the metal inserts into the Cl–H bond of HCl.", "abbreviations": {"Me-amd": "N,N'-dimethylacetamidinate, C4H9N2"}, "about": "One reaction of two uncharged molecules in the gas. The first is a precursor for atomic layer or chemical vapour deposition, a fragment of one or the product of its earlier exchanges, and the other a co-reactant, etchant, by-product or radical that it may meet. Such reactions run where doses overlap, and are only analogues of those on a surface. The reaction was listed by rule, so the same pair may react faster in another way, and its molecules may never have been made. Each is taken as a monomer, though some, such as BH3 and many of Al's, dimerise. Formulas show which atoms are joined, and no multiple bonds.", "method": {"program": "PySCF 2.15.1, in Gaussian basis sets with density fitting. Elements beyond Kr have scalar-relativistic core potentials, and lighter ones no relativity.", "search": "The learned potential OrbMol-v2 searched each molecule's shapes, conformers and spins. It sought the path from random guesses with the bonds half made, and by drawing the free molecules together, and followed each saddle down on both sides. Isomers of one complex are taken to interconvert freely.", "structures": "The lowest few forms of each molecule and the lowest path's saddles were relaxed in ωB97X-D3(BJ), in def2-TZVP with def2-SVP on C and H. So were that path's intermediates, and the reactants' complex and the deepest one where the potential binds them by over 34 kJ/mol, in one whole spin. That functional also gave the harmonic vibrations (by finite differences), the dipoles, the Mayer bond orders and the Hirshfeld charges, whose free atoms are spherical, spin-restricted Hartree–Fock ones.", "energies": "Single points on those structures in def2-TZVPD, with no counterpoise correction. ωB97M-V is the main method, and each molecule has the spin that is lowest in it. Open shells are unrestricted, and so is a singlet saddle, pair's complex or molecule with a partly filled d shell, where ωB97X-D3(BJ) finds that lower. Those states were tested for stability only in that functional, from which the others start. The d⁰ molecules of Cr, Ru and Os were tested too, unless a doubt says otherwise, but are taken as open shells only where all four functionals prefer that by 8 kJ/mol or more, since exact exchange favours it. Other singlet molecules are restricted and untested. r²SCAN has no exact exchange, and usually puts barriers too low. Spin–orbit coupling is left out, but for the levels of free O, OH and halogen atoms, which are from separate first-order PBE0 runs in our DFT code.", "thermal_terms": "Ideal gases at 1 bar, of rigid rotors with unscaled harmonic vibrations, each in one conformer. The entropy of modes under about 100 cm⁻¹ is damped by Grimme's formula. All the methods share these terms.", "rates": "Transition-state theory from the free reactants over each saddle, with Eckart's tunnelling. That is in series with their meeting, as hard spheres 5 Å across, and with the products' parting, by detailed balance with such a meeting (or for a single product, with its falling apart at kT/h). They're forward rates, in the limit of high pressure, with any complex in a steady state. An error of 10 kJ/mol changes one eightfold at 300 °C. The shared entropies' error can be tenfold too, and isn't in the spread."}, "known_errors": ["Against measurements on small molecules, ωB97M-V missed three of our five marks. Its reaction enthalpies are off by 7 kJ/mol on average (8%) in 27 cases with no transition metal, which passed, and by 20 (24%) in 14 with one, which missed. Its 16 rates of abstraction are off threefold on average, which passed. Its 12 other rates are off twentyfold, and their changes between like cases by 106%, which missed. The worst are its only two of transition metals: Ti(NMe2)4 with NH3 is ten million times too slow, for no known reason, and Fe(CO)4 with H2, which changes spin, 20,000 times too fast. Its 20 activation energies are off by 7 kJ/mol (42%), which missed. In that order CCSD(T), which lacks that Ti case, is off by 6%, 16%, elevenfold, eightfold and 21%. Four more cases have no calculated rate. Nearly all the rates are of silanes and germanes, and none is of Mo, W, Ru, Rh or Ir, nor of an exchange between centres, a silylation, an addition to an oxo or a transfer of O.", "In 47 random cases with a rate, most of them small, a separate search from other random starts gave one over ten times higher in 1 (2%), by 300,000 times, and over ten times lower in 2.", "DFT refines only the potential's lowest saddle for a stage, unless that fails. "], "molecules": {"Rh(Me-amd)(CO)": {"spin": "singlet", "charges_e": ["Rh +0.21"], "dipole_D": 3.71, "symmetry_number": 1}, "HCl": {"spin": "singlet", "reacting_bonds": ["Cl–H 1.28 Å, order 0.99"], "charges_e": ["Cl -0.13"], "dipole_D": 1.26, "symmetry_number": 1}, "RhH(Me-amd)Cl(CO)": {"spin": "singlet", "reacting_bonds": ["Rh–Cl 2.30 Å, order 0.85", "Rh–H 1.49 Å, order 0.95"], "charges_e": ["Rh +0.40"], "dipole_D": 6.61, "symmetry_number": 1}}, "the_parted_bond_in_the_product": "Cl–H 2.94 Å, order 0.00", "reaction_enthalpy_at_298_K_kJ_mol": {"ωB97M-V": -134.0, "PW6B95-D3(BJ)": -129.7, "PBE0-D3(BJ)": -139.2, "r²SCAN-D4": -160.7, "range": "31.0 kJ/mol, 22% of their mean size", "signs": "agree"}, "of_which_zero_point_kJ_mol": 8.2, "reaction_entropy_at_298_K_J_mol_K": -146.0, "ωB97M-V_reaction_free_energy_at_1_bar_kJ_mol": {"100 °C": -79.2, "200 °C": -64.2, "300 °C": -49.3, "400 °C": -34.5}, "paths": [{"whole_spin": "singlet", "tries": 80, "path": "The lowest found. A lower one may exist.", "stages": [{"no_barrier": "On the potential the free reactants can fall together into the product with no barrier. ωB97X-D3(BJ) single points at 20 places on that approach, from +4 to -150 kJ/mol over those molecules in their lowest spins, show none over 4 kJ/mol, though one between two of them wouldn't show, and that functional and basis tend to bind more than ωB97M-V does."}], "lowest_complexes_found": [{"what": "the reactants' complex", "enthalpy_over_the_free_reactants_at_298_K_kJ_mol": {"ωB97M-V": -65.3, "PW6B95-D3(BJ)": -62.1, "PBE0-D3(BJ)": -67.7, "r²SCAN-D4": -74.0, "range": "11.9 kJ/mol, 18% of their mean size", "signs": "agree"}, "entropy_at_298_K_J_mol_K": -128.6, "parting": ["Cl–H 1.29 Å, order 0.94"], "forming": ["Rh–Cl 2.41 Å, order 0.40", "Rh–H 2.92 Å, order 0.00"], "charge_on_the_first_reactants_atoms_e": -0.18}]}], "rates": {"no_saddle": "The methods enter only by the reaction's free energy, so their agreement says nothing of the rate's error.", "°C": [100, 200, 300, 400], "log10_rate_constant_cm3_per_molecule_and_s": {"hard spheres": [-9.4, -9.4, -9.3, -9.3]}, "ωB97M-V_log10_chance_per_collision": [0.0, 0.0, 0.0, 0.0], "ωB97M-V_limited_at_300_°C_by": "the reactants' meeting, so this is only a ceiling, and the need to line up can make the real rate far lower"}, "doubts": ["A single product has to lose its energy in collisions, so at a reactor's low pressure the rate can be far lower, or the product may fall apart in another way."], "run_times": ["search over shapes, conformers and spins, with the learned potential OrbMol-v2, 3 runs (2 to 20 atoms): 10 to 165 s each on 4 vCPUs (AMD EPYC).", "ωB97X-D3(BJ) relaxations and vibrations, and single points in four functionals, in PySCF, 2 runs (18 to 20 atoms): 2,462 to 4,088 s each on 8 vCPUs (AMD EPYC, Intel Xeon).", "ωB97X-D3(BJ) relaxations and vibrations, and single points in four functionals, in PySCF (2 atoms): 8 s on 4 vCPUs (AMD EPYC).", "search for a reaction's path, with the learned potential OrbMol-v2 (20 atoms): 847 s on 16 vCPUs (AMD EPYC).", "ωB97X-D3(BJ) single points along a path, in PySCF (20 atoms): 731 s on 8 vCPUs (AMD EPYC).", "ωB97X-D3(BJ) relaxation of a complex, its vibrations, and single points in four functionals, in PySCF (20 atoms): 1,965 s on 8 vCPUs (AMD EPYC)."]}